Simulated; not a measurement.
{"material": "Pm-3m NiAl(110) on I-42d SiO₂(100)", "family": "metals on semiconductors and insulators", "design": {"substrate": "SiO2 I-42d", "film": "NiAl", "fit": 1}, "method": "One abrupt interface between two stoichiometric slabs in vacuum, at 0 K, with the film strained to the substrate. Indices are on the axes of each space group's standard setting. Each crystal was relaxed beforehand in r²SCAN+rVV10 in VASP. The learned potential PET-MAD ranked its faces and endings, and with D3 chose the arrangement, and but for magnetic metals and some other magnets set the film's thinning and inner displacements and each slab's far face, which DFT holds as they are. r²SCAN+rVV10 in our DFT code (PAW, 480 eV, dipole correction) relaxed up to 6 Å on each side of the interface, and the same atoms of each slab alone, for up to three pairs of endings. The values are those of the pair with the highest work of separation less the cost of its two cuts, which is the potential's less what the bare slabs gain in DFT. That pair's bare substrate is then looked up in a table, made once beforehand, of the slabs that this library's calculations relaxed for the same cut of that face. The lowest in the same cell and on the same k-mesh is taken, unless one on another mesh, or in a smaller cell that tiles this one, is clearly lower. Any with more paired anions is passed over. The table's slab is run as it stands, in this cell and on this k-mesh, and here it's 1.06 J/m² lower than the search's own. So the work of separation, the substrate's bare levels and the dipole are that slab's. The bare film is the search's own, and may not be its lowest. The field that carries the joined cell's band edges to the interface is still fitted with the search's own slab. Band edges are those of the unstrained bulk crystals in HSE06, plus any spin–orbit shift, lined up by the atoms' potentials in each slab's middle, and followed to the interface along any field there.", "check_against_measurements": {"summary": "The barriers were compared with published measurements on 249 pairs, whatever face was measured and with a pair's two barriers related by its measured gap, and were 0.45 eV off for electrons and 0.53 for holes (root mean square), with the largest misses on wide gaps. Their differences between two substrates under one metal beat predicting none, though for electrons only narrowly without the gaps of over 5 eV, but those between two metals on one substrate didn't: they were 0.44 eV off against 0.38, though 70% of those measured at 0.2 eV or more had the right sign. The works were compared with those of 62 pairs, mostly from liquid drops on ceramics or glass and then raised by 28% (the median by which the solid metals' calculated surface energies exceed their liquids' measured surface tensions), and were 0.76 J/m² too high on average, most of all on nitrides, SiC and diamond, and their differences were worse than predicting none (1.04 against 0.54 J/m²). The dipole is unchecked. Where two metals' barriers were calculated to differ by 0.65 eV or more, the measured difference was typically a third of that, so a ranking of metals is the calculation's, and may not hold in real contacts. The 25 electron barriers that were calculated at 0.6 eV or less, with 1.5 eV or more for holes, were 0.5 eV too low on average. About a fifth of the library was added after this comparison: most of its magnets, ordered alloys and semimetals, every crystal of over 24 atoms, and those with Pr, Nd or a noble gas. Eleven electron barriers with those metals, seven of them Cr's, were then 0.77 eV off, or 0.43 without Cr on BN, which was 2.2 eV too low. Three more were stopped unfinished.", "properties": {"electron barrier": {"bar": "missed, with an error in a change of substrate of 0.63 eV, against a bar of 0.40 and 1.31 for predicting no change", "least_change_taken_as_resolved": "0.65 eV"}, "hole barrier": {"bar": "missed, with an error in a change of substrate of 0.80 eV, against a bar of 0.40 and 1.71 for predicting no change", "least_change_taken_as_resolved": "0.8 eV"}}, "failed": {"a barrier's change between two metals on one substrate": "an error of 0.44 eV, against a bar of 0.40 and 0.38 for predicting no change", "work of separation": "an error in a change of 1.04 J/m², against a bar of 0.45 and 0.54 for predicting no change"}}, "known_limit": "Against measurements of liquid metals on crystals with a gap, this method's works of separation did worse than predicting no change. They are those of ideal, clean faces, and can be many times the measured ones, above all on diamond, SiC and nitrides. Our DFT code often warns that a k-mesh, which is shifted off Γ, lacks the crystal's symmetry. For 107 bulk crystals with that warning, the HSE06 gaps were within 0.1 eV of VASP's. Its effect on the slabs is untested.", "warnings": ["Nothing tests how far the two crystals would react in time, or whether this interface could be grown. Other faces, endings or oxygen contents can give very different values."], "caution": "Some of these results are doubtful; see the notes after them.", "substrate": {"formula": "SiO2", "space_group": "I-42d", "lattice_lengths_A": [4.886, 4.886, 7.298], "face": "(100)", "cells_in_the_ending": 1, "outer_planes_before_relaxing": "O, O at 0.7 Å, Si₂ at 1.2 Å, O at 1.7 Å (the cut goes through a plane of O₂, and leaves it partly filled, with O)", "on_the_relaxed_bare_face": "each element's outermost atom lies at a depth of 0.0 Å for O and 1.2 Å for Si", "hse06_gap_eV": 7.83, "r2scan_rvv10_gap_without_spin_orbit_coupling_eV": 6.53, "spin_orbit_coupling_included": false, "bare_ionisation_energy_eV": 9.83, "bare_electron_affinity_eV": 2.0}, "film": {"formula": "NiAl", "space_group": "Pm-3m", "lattice_lengths_A": [2.857, 2.857, 2.857], "face": "(110)", "cells_in_the_ending": 1, "outer_planes_before_relaxing": "NiAl, NiAl at 2.0 Å", "on_the_relaxed_bare_face": "each element's outermost atom lies at a depth of 0.0 Å for Al and 0.2 Å for Ni", "note": "The lattice lengths are the unstrained crystal's, and the bare levels the strained film's.", "bare_work_function_eV": 4.93}, "fit": "3 cells of NiAl(110) on 1 of SiO₂(100), with [1-11] along [010], in 35.7 Å² and 84 atoms; the film is strained by +4.3% and −1.3% in the plane and −0.9% along its normal", "values": {"electron_barrier_eV": 3.03, "hole_barrier_eV": 4.8, "work_of_separation_J_per_m2": 1.33, "shortest_distance_across_A": 1.81, "interface_dipole_eV": -0.1}, "standard_errors": {}, "definitions": {"electron_barrier_eV": "The substrate's conduction edge less the Fermi level.", "hole_barrier_eV": "The Fermi level less the substrate's valence edge.", "work_of_separation_J_per_m2": "The energy to part the interface into two relaxed slabs, with the film still strained.", "shortest_distance_across_A": "The shortest distance between an atom of the substrate and one of the film.", "interface_dipole_eV": "How far joining raises the film's levels against the substrate's, from where a common vacuum level puts them."}, "search": ["the learned potential PET-MAD, with D3's dispersion, relaxed 32 placings, and has a work of separation of 2.40 J/m² for this one, against its own bare slabs", "SiO₂ ends, before relaxing and in one cell of its face, in O, O at 0.7 Å, Si₂ at 1.2 Å, O at 1.7 Å (the cut goes through a plane of O₂, and leaves it partly filled, with O)", "NiAl ends, before relaxing and in one cell of its face, in NiAl, NiAl at 2.0 Å"], "other_endings": [], "bonding": "shortest distance across 1.81 Å (Al–O, the film's atom first); contacts within 1.17 times their covalent radii and 0.7 Å of both atoms' shortest: Al–O 5.6 per nm² at 1.81–1.94 Å, Ni–Si 2.8 per nm² at 2.25 Å", "structure": {"cell_A": [[4.886, 0.0, 0.0], [0.0, 7.298, 0.0], [0.0, 0.0, 44.8]], "symbols": "O O Si Si O O O O Si Si O O O O Si Si O O O O Si Si O O O O Si Si O O O O Si Si O O O O Si Si O O O O Si Si O O Ni Al Ni Al Ni Al Ni Al Ni Al Ni Al Ni Al Ni Al Ni Al Ni Al Ni Al Ni Al Ni Al Ni Al Ni Al Ni Al Ni Al Ni Al", "substrate_atoms": 48, "positions_from_the_learned_potential_A": [[4.09, 0.76, 7.06], [1.07, 2.74, 7.74], [4.72, 1.63, 8.12], [2.17, 3.28, 8.7], [3.63, 2.75, 8.85], [1.86, 4.59, 9.52], [0.54, 1.02, 9.5], [3.74, 6.36, 10.18], [2.49, 5.53, 10.73], [0.04, 0.05, 10.68], [1.29, 6.47, 11.22], [4.36, 0.91, 11.93], [2.97, 4.55, 11.92], [1.22, 2.74, 12.62], [4.89, 1.82, 13.15], [2.44, 3.65, 13.15], [3.66, 2.74, 13.68], [1.92, 4.56, 14.37], [0.53, 0.91, 14.37], [3.66, 6.39, 15.07], [2.44, 5.47, 15.59], [0.0, 0.0, 15.59], [1.22, 6.39, 16.12], [4.36, 0.91, 16.82], [2.97, 4.56, 16.82], [1.22, 2.74, 17.51], [4.89, 1.82, 18.04], [2.44, 3.65, 18.04], [3.66, 2.74, 18.56], [1.92, 4.56, 19.26], [0.53, 0.91, 19.26], [3.66, 6.39, 19.95], [2.44, 5.47, 20.48], [0.0, 0.0, 20.48], [1.22, 6.38, 21.02], [4.37, 0.87, 21.75], [2.99, 4.51, 21.66], [1.26, 2.65, 22.45], [0.0, 1.79, 22.97], [2.46, 3.62, 22.88], [3.69, 2.76, 23.47], [1.9, 4.62, 24.02], [0.45, 0.92, 24.28], [3.35, 6.7, 24.93], [2.31, 5.52, 25.26], [4.65, 0.21, 25.58], [0.88, 6.16, 25.85], [2.88, 4.59, 26.48], [4.71, 4.89, 37.6], [3.9, 0.02, 37.74], [3.08, 6.1, 35.66], [0.64, 6.1, 35.71], [4.71, 4.89, 33.71], [3.9, 0.02, 33.7], [3.09, 6.1, 31.71], [0.64, 6.09, 31.71], [4.7, 4.85, 29.68], [3.92, 0.08, 29.77], [3.14, 6.22, 27.98], [0.67, 6.1, 27.76], [1.46, 0.02, 37.6], [0.64, 2.45, 37.74], [4.71, 1.24, 35.66], [2.27, 1.24, 35.71], [1.45, 0.02, 33.71], [0.64, 2.45, 33.7], [4.72, 1.24, 31.72], [2.28, 1.24, 31.71], [1.47, 0.01, 29.74], [0.63, 2.41, 29.72], [4.66, 1.2, 27.62], [2.24, 1.25, 27.74], [3.08, 2.45, 37.6], [2.27, 4.89, 37.74], [1.46, 3.67, 35.66], [3.9, 3.67, 35.71], [3.08, 2.45, 33.71], [2.27, 4.89, 33.7], [1.45, 3.66, 31.7], [3.9, 3.67, 31.71], [3.1, 2.49, 29.69], [2.27, 4.86, 29.74], [1.39, 3.56, 27.87], [3.92, 3.61, 27.59]], "relaxed_positions_A": [[4.09, 0.76, 7.06], [1.07, 2.74, 7.74], [4.72, 1.63, 8.12], [2.17, 3.28, 8.7], [3.63, 2.75, 8.85], [1.86, 4.59, 9.52], [0.54, 1.02, 9.5], [3.74, 6.36, 10.18], [2.49, 5.53, 10.73], [0.04, 0.05, 10.68], [1.29, 6.47, 11.22], [4.36, 0.91, 11.93], [2.97, 4.55, 11.92], [1.22, 2.74, 12.62], [4.89, 1.82, 13.15], [2.44, 3.65, 13.15], [3.66, 2.74, 13.68], [1.92, 4.56, 14.37], [0.53, 0.91, 14.37], [3.66, 6.39, 15.07], [2.44, 5.47, 15.59], [0.0, 0.0, 15.59], [1.22, 6.39, 16.12], [4.36, 0.91, 16.82], [2.97, 4.56, 16.82], [1.22, 2.74, 17.51], [4.89, 1.82, 18.04], [2.44, 3.65, 18.04], [3.66, 2.74, 18.56], [1.92, 4.56, 19.26], [0.53, 0.91, 19.26], [3.66, 6.39, 19.95], [2.44, 5.47, 20.48], [0.0, 0.0, 20.48], [1.22, 6.38, 21.01], [4.38, 0.88, 21.74], [2.99, 4.49, 21.63], [1.28, 2.63, 22.44], [0.01, 1.78, 22.98], [2.47, 3.61, 22.87], [3.71, 2.77, 23.46], [1.9, 4.64, 23.98], [0.44, 0.91, 24.28], [3.34, 6.72, 24.88], [2.31, 5.53, 25.24], [4.65, 0.19, 25.59], [0.87, 6.13, 25.83], [2.92, 4.6, 26.42], [4.71, 4.9, 37.61], [3.89, 0.04, 37.74], [3.08, 6.12, 35.66], [0.63, 6.12, 35.71], [4.7, 4.9, 33.71], [3.89, 0.04, 33.71], [3.08, 6.11, 31.71], [0.64, 6.1, 31.69], [4.7, 4.84, 29.63], [3.94, 0.1, 29.77], [3.16, 6.27, 27.95], [0.7, 6.11, 27.76], [1.45, 0.04, 37.61], [0.63, 2.47, 37.74], [4.71, 1.25, 35.66], [2.26, 1.25, 35.71], [1.45, 0.04, 33.71], [0.63, 2.47, 33.71], [4.73, 1.25, 31.74], [2.28, 1.26, 31.7], [1.49, 0.04, 29.71], [0.62, 2.41, 29.72], [4.64, 1.19, 27.61], [2.22, 1.26, 27.7], [3.08, 2.47, 37.61], [2.26, 4.9, 37.74], [1.45, 3.69, 35.66], [3.89, 3.69, 35.71], [3.08, 2.47, 33.71], [2.26, 4.9, 33.71], [1.44, 3.69, 31.69], [3.89, 3.68, 31.69], [3.09, 2.48, 29.65], [2.27, 4.87, 29.71], [1.36, 3.54, 27.87], [3.9, 3.61, 27.58]], "largest_force_eV_per_A": 0.04}, "notes_on_the_results": {"warnings": ["Alone, the slab of SiO₂ has states deep in its gap, as a face that isn't fully reconstructed does. Its bare levels, the dipole and the work may therefore be far from a real surface's, and so may the line-up where the crystals hardly bond.", "Alone, the slab of SiO₂ has rearranged, moving an atom of O by 2.2 Å. Its bare levels are that slab's, and the work is measured against it.", "The method joins the film to the table's slab again only where under 0.5 J/m² of work is left, so this joined cell is the search's own, and may not be the lowest. A lower one would have a higher work, and could have another line-up and dipole.", "The comparison with measurements had each search's own bare slabs and joined cell, so it doesn't test a work that is found this way."]}, "run_times": ["structure search with the learned potential PET-MAD and D3 (84 atoms): 242 s on 16 vCPUs (AMD EPYC).", "r²SCAN+rVV10 potentials and edges of a bulk crystal in our DFT code (6 atoms): 6 s on 16 vCPUs (AMD EPYC).", "HSE06 band edges of a bulk crystal in our DFT code (6 atoms): 8 s on 16 vCPUs (AMD EPYC).", "r²SCAN+rVV10 relaxation of a slab in our DFT code, 3 runs (36 to 84 atoms): 50 to 104 s each on 16 vCPUs (AMD EPYC, Intel Xeon).", "r²SCAN+rVV10 single point of a slab in our DFT code, 3 runs (36 to 84 atoms): 36 to 181 s each on 16 vCPUs (AMD EPYC).", "r²SCAN+rVV10 single point of the table's slab in our DFT code (48 atoms): 144 s on 16 vCPUs (Intel Xeon).", "HSE06 band edges of SiO₂, at listed points and over the zone, in our DFT code (6 atoms): 9 s on 16 vCPUs (AMD EPYC)."]}